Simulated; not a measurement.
{"material": "Fm-3m PbTe(111) on P6₃/mmc MoSe₂(0001)", "family": "junctions of semiconductors and insulators", "design": {"substrate": "MoSe2", "film": "PbTe", "fit": 1}, "method": "One abrupt interface between two stoichiometric slabs in vacuum, at 0 K, with the film strained to the substrate. Indices are on the axes of each space group's standard setting. Each crystal was relaxed beforehand in r²SCAN+rVV10 in VASP. The learned potential PET-MAD ranked its faces and endings, and with D3 chose the arrangement, and but for magnetic metals and some other magnets set the film's thinning and inner displacements and each slab's far face, which DFT holds as they are. r²SCAN+rVV10 in our DFT code (PAW, 480 eV, dipole correction) relaxed up to 6 Å on each side of the interface, and the same atoms of each slab alone, for up to three pairs of endings. The values are those of the pair with the highest work of separation less the cost of its two cuts, which is the potential's less what the bare slabs gain in DFT. Band edges are those of the unstrained bulk crystals in HSE06, plus any spin–orbit shift, lined up by the atoms' potentials in each slab's middle, and followed to the interface along any field there. The spin–orbit shifts of PbTe are HSE06's own, on that build. They're how far the whole zone's edges move, against the mean potential, when the coupling is turned on. The spin–orbit shifts of MoSe₂ are from r²SCAN in VASP.", "check_against_measurements": {"summary": "The valence offsets were compared with published measurements on 103 pairs, whatever face was measured, and the conduction offsets on 40, many of them derived from measured gaps. They were 0.91 and 0.93 eV off (root mean square). Half of the valence offsets were within 0.38 eV, but 19 missed by over 1 eV, and the worst by 3.9 eV. Sorted afterwards, those with a face that is said to be made neutral by a partly filled plane, or with a warning of a field, did no better than predicting no change, and those with a gap of over 6 eV were about 1.2 eV off. The work and the dipole are unchecked. About a fifth of the library was added after this comparison: most of its magnets, ordered alloys and semimetals, every crystal of over 24 atoms, and those with Pr, Nd or a noble gas.", "properties": {"valence offset": {"bar": "missed, with a mean error in a change of 0.92 eV, against a bar of 0.35 and 1.76 for predicting no change", "least_change_taken_as_resolved": "0.95 eV"}, "conduction offset": {"bar": "missed, with a mean error in a change of 0.70 eV, against a bar of 0.35 and 1.42 for predicting no change", "least_change_taken_as_resolved": "0.95 eV"}}}, "known_limit": "Our DFT code often warns that a k-mesh, which is shifted off Γ, lacks the crystal's symmetry. For 107 bulk crystals with that warning, the HSE06 gaps were within 0.1 eV of VASP's. Its effect on the slabs is untested.", "warnings": ["Nothing tests how far the two crystals would react in time, or whether this interface could be grown. Other faces, endings or oxygen contents can give very different values."], "caution": "Some of these results are doubtful; see the notes after them.", "substrate": {"formula": "MoSe2", "space_group": "P6_3/mmc", "lattice_lengths_A": [3.31, 3.31, 13.126], "face": "(0001)", "cells_in_the_ending": 1, "outer_planes_before_relaxing": "Se, Mo at 1.7 Å", "on_the_relaxed_bare_face": "each element's outermost atom lies at a depth of 0.0 Å for Se and 1.7 Å for Mo", "hse06_gap_eV": 1.39, "r2scan_rvv10_gap_without_spin_orbit_coupling_eV": 1.0, "spin_orbit_coupling_included": true, "bare_ionisation_energy_eV": 5.4, "bare_electron_affinity_eV": 4.01}, "film": {"formula": "PbTe", "space_group": "Fm-3m", "lattice_lengths_A": [6.508, 6.508, 6.508], "face": "(111)", "cells_in_the_ending": 2, "outer_planes_before_relaxing": "Pb, Te₂ at 1.9 Å", "on_the_relaxed_bare_face": "each element's outermost atom lies at a depth of 0.0 Å for Pb and 1.4 Å for Te", "note": "The lattice lengths are the unstrained crystal's, and the bare levels the strained film's.", "hse06_gap_eV": 0.2, "r2scan_rvv10_gap_without_spin_orbit_coupling_eV": 1.03, "spin_orbit_coupling_included": true, "bare_ionisation_energy_eV": 4.13, "bare_electron_affinity_eV": 3.93}, "fit": "4 cells of PbTe(111) on 7 of MoSe₂(0001), with [1-10] along [5-4-10], in 66.4 Å² and 132 atoms; the film is strained by −4.9% and −4.9% in the plane and +6.0% along its normal", "values": {"valence_offset_eV": 0.84, "conduction_offset_eV": -0.35, "work_of_separation_J_per_m2": 0.3, "shortest_distance_across_A": 3.3, "interface_dipole_eV": -0.43, "alignment": "straddling (type I), with the lower conduction edge in PbTe and the higher valence edge in PbTe"}, "standard_errors": {}, "definitions": {"valence_offset_eV": "The film's valence edge less the substrate's.", "conduction_offset_eV": "The film's conduction edge less the substrate's.", "work_of_separation_J_per_m2": "The energy to part the interface into two relaxed slabs, with the film still strained.", "shortest_distance_across_A": "The shortest distance between an atom of the substrate and one of the film.", "interface_dipole_eV": "How far joining raises the film's levels against the substrate's, from where a common vacuum level puts them."}, "search": ["the learned potential PET-MAD, with D3's dispersion, relaxed 32 placings, and has a work of separation of 0.38 J/m² for this one", "MoSe₂ ends, before relaxing and in one cell of its face, in Se, Mo at 1.7 Å", "PbTe(111) is made neutral by a partly filled outer plane, and ends, before relaxing and in 2 cells of its face, in Pb, Te₂ at 1.9 Å"], "other_endings": [], "bonding": "shortest distance across 3.30 Å (Pb–Se, the film's atom first); contacts within 1.17 times their covalent radii and 0.7 Å of both atoms' shortest: none", "structure": {"cell_A": [[-1.655, 8.6, 0.0], [-6.62, -5.733, 0.0], [0.0, 0.0, 64.0]], "symbols": "Se Mo Se Se Mo Se Se Mo Se Se Mo Se Se Mo Se Se Mo Se Se Mo Se Se Mo Se Se Mo Se Se Mo Se Se Mo Se Se Mo Se Se Mo Se Se Mo Se Se Mo Se Se Mo Se Se Mo Se Se Mo Se Se Mo Se Se Mo Se Se Mo Se Se Mo Se Se Mo Se Se Mo Se Se Mo Se Se Mo Se Se Mo Se Se Mo Se Pb Te Te Pb Pb Te Te Pb Pb Te Te Pb Pb Te Te Pb Pb Te Te Pb Pb Te Te Pb Pb Te Te Pb Pb Te Te Pb Pb Te Te Pb Pb Te Te Pb Pb Te Te Pb Pb Te Te Pb", "substrate_atoms": 84, "positions_from_the_learned_potential_A": [[-3.31, -1.91, 7.52], [-4.96, -0.96, 9.18], [-3.31, -1.91, 10.82], [-4.96, -0.96, 14.11], [-3.31, -1.91, 15.77], [-4.96, -0.96, 17.43], [-3.31, -1.91, 20.67], [-4.96, -0.96, 22.33], [-3.31, -1.91, 23.99], [-5.01, -0.97, 27.25], [-3.36, -1.94, 28.89], [-5.0, -0.98, 30.55], [-4.96, 0.96, 7.52], [-6.62, 1.91, 9.18], [-4.96, 0.95, 10.82], [-6.62, 1.91, 14.11], [-4.96, 0.96, 15.77], [-6.62, 1.91, 17.43], [-4.96, 0.96, 20.67], [-6.62, 1.91, 22.33], [-4.96, 0.96, 23.99], [-6.65, 1.89, 27.25], [-4.99, 0.94, 28.9], [-6.65, 1.89, 30.55], [-1.65, 0.96, 7.52], [-3.31, 1.91, 9.18], [-1.65, 0.95, 10.82], [-3.31, 1.91, 14.11], [-1.66, 0.96, 15.77], [-3.31, 1.91, 17.43], [-1.66, 0.96, 20.67], [-3.31, 1.91, 22.33], [-1.66, 0.96, 23.99], [-3.34, 1.89, 27.25], [-1.68, 0.93, 28.9], [-3.33, 1.9, 30.53], [-3.31, 3.82, 7.52], [-4.96, 4.78, 9.18], [-3.31, 3.82, 10.82], [-4.96, 4.78, 14.11], [-3.31, 3.82, 15.77], [-4.96, 4.78, 17.43], [-3.31, 3.82, 20.67], [-4.96, 4.78, 22.33], [-3.31, 3.82, 23.99], [-5.0, 4.75, 27.24], [-3.34, 3.81, 28.9], [-5.0, 4.76, 30.56], [-6.62, 3.82, 7.52], [-6.62, -3.82, 9.18], [-6.62, 3.82, 10.82], [-6.62, -3.82, 14.11], [-6.62, 3.82, 15.77], [-6.62, -3.82, 17.43], [-6.62, 3.82, 20.67], [-6.62, -3.82, 22.33], [-6.62, 3.82, 23.99], [-6.65, -3.84, 27.25], [-6.65, 3.8, 28.91], [-6.65, -3.84, 30.56], [-6.62, -1.91, 7.52], [-1.65, 4.78, 9.18], [-6.62, -1.91, 10.82], [-1.66, 4.78, 14.11], [-6.62, -1.91, 15.77], [-1.66, 4.78, 17.43], [-6.62, -1.91, 20.67], [-1.66, 4.78, 22.33], [-6.62, -1.91, 23.99], [-1.69, 4.76, 27.25], [-6.66, -1.93, 28.91], [-1.69, 4.76, 30.56], [-1.65, 6.69, 7.52], [-1.65, -0.96, 9.18], [-1.65, 6.69, 10.82], [-1.66, -0.96, 14.11], [-1.66, 6.69, 15.77], [-1.66, -0.96, 17.43], [-1.66, 6.69, 20.67], [-1.66, -0.96, 22.33], [-1.66, 6.69, 23.99], [-1.69, -0.98, 27.25], [-1.69, 6.66, 28.9], [-1.71, -0.99, 30.53], [-3.73, -3.11, 56.48], [-6.26, -3.74, 54.95], [-2.91, -0.76, 54.89], [-2.91, 5.93, 53.07], [-6.23, 3.04, 52.7], [-3.75, -3.2, 50.89], [-0.44, -0.33, 50.89], [-2.93, -0.81, 48.9], [-6.24, -3.68, 48.9], [-2.93, 5.88, 46.9], [-6.24, 3.01, 46.9], [-0.44, -0.33, 44.91], [-1.27, 3.97, 44.91], [-2.93, -0.81, 42.92], [-6.24, -3.68, 42.92], [-2.1, 1.58, 40.93], [-2.93, 5.88, 40.93], [-0.45, -0.36, 39.02], [-1.25, 3.99, 38.97], [-6.26, -3.71, 37.13], [-2.93, -0.86, 36.71], [-2.09, 1.69, 34.91], [-2.95, 5.8, 34.93], [-0.4, -0.34, 33.42], [-1.24, 4.06, 56.48], [-3.77, 3.43, 54.95], [-7.05, 0.68, 54.89], [-5.4, -1.23, 53.07], [-2.09, 1.61, 52.7], [-1.27, 3.97, 50.89], [-4.58, 1.1, 50.89], [-7.06, 0.62, 48.9], [-3.75, 3.49, 48.9], [-5.41, -1.29, 46.9], [-2.1, 1.58, 46.9], [-4.58, 1.1, 44.91], [-3.75, -3.2, 44.91], [-7.06, 0.62, 42.92], [-3.75, 3.49, 42.92], [-6.24, 3.01, 40.93], [-5.41, -1.29, 40.93], [-4.59, 1.09, 39.0], [-3.75, -3.18, 38.93], [-3.75, 3.47, 37.13], [-7.09, 0.58, 36.73], [-6.15, 3.14, 35.0], [-5.46, -1.43, 35.01], [-4.67, 1.0, 33.42]], "relaxed_positions_A": [[-3.31, -1.91, 7.52], [-4.96, -0.96, 9.18], [-3.31, -1.91, 10.82], [-4.96, -0.96, 14.11], [-3.31, -1.91, 15.77], [-4.96, -0.96, 17.43], [-3.31, -1.91, 20.67], [-4.96, -0.96, 22.33], [-3.31, -1.91, 23.99], [-5.0, -0.97, 27.24], [-3.35, -1.94, 28.88], [-5.0, -0.98, 30.55], [-4.96, 0.96, 7.52], [-6.62, 1.91, 9.18], [-4.96, 0.95, 10.82], [-6.62, 1.91, 14.11], [-4.96, 0.96, 15.77], [-6.62, 1.91, 17.43], [-4.96, 0.96, 20.67], [-6.62, 1.91, 22.33], [-4.96, 0.96, 23.99], [-6.65, 1.9, 27.25], [-4.99, 0.94, 28.9], [-6.64, 1.89, 30.56], [-1.65, 0.96, 7.52], [-3.31, 1.91, 9.18], [-1.65, 0.95, 10.82], [-3.31, 1.91, 14.11], [-1.66, 0.96, 15.77], [-3.31, 1.91, 17.43], [-1.66, 0.96, 20.67], [-3.31, 1.91, 22.33], [-1.66, 0.96, 23.99], [-3.34, 1.9, 27.24], [-1.68, 0.94, 28.89], [-3.33, 1.9, 30.54], [-3.31, 3.82, 7.52], [-4.96, 4.78, 9.18], [-3.31, 3.82, 10.82], [-4.96, 4.78, 14.11], [-3.31, 3.82, 15.77], [-4.96, 4.78, 17.43], [-3.31, 3.82, 20.67], [-4.96, 4.78, 22.33], [-3.31, 3.82, 23.99], [-5.0, 4.75, 27.23], [-3.34, 3.82, 28.89], [-5.0, 4.76, 30.56], [-6.62, 3.82, 7.52], [-6.62, -3.82, 9.18], [-6.62, 3.82, 10.82], [-6.62, -3.82, 14.11], [-6.62, 3.82, 15.77], [-6.62, -3.82, 17.43], [-6.62, 3.82, 20.67], [-6.62, -3.82, 22.33], [-6.62, 3.82, 23.99], [-6.65, -3.84, 27.24], [-6.65, 3.81, 28.9], [-6.65, -3.83, 30.56], [-6.62, -1.91, 7.52], [-1.65, 4.78, 9.18], [-6.62, -1.91, 10.82], [-1.66, 4.78, 14.11], [-6.62, -1.91, 15.77], [-1.66, 4.78, 17.43], [-6.62, -1.91, 20.67], [-1.66, 4.78, 22.33], [-6.62, -1.91, 23.99], [-1.69, 4.77, 27.24], [-6.66, -1.93, 28.9], [-1.69, 4.76, 30.57], [-1.65, 6.69, 7.52], [-1.65, -0.96, 9.18], [-1.65, 6.69, 10.82], [-1.66, -0.96, 14.11], [-1.66, 6.69, 15.77], [-1.66, -0.96, 17.43], [-1.66, 6.69, 20.67], [-1.66, -0.96, 22.33], [-1.66, 6.69, 23.99], [-1.69, -0.98, 27.24], [-1.69, 6.67, 28.9], [-1.71, -0.98, 30.53], [-3.71, -3.1, 56.43], [-6.24, -3.72, 54.9], [-2.89, -0.74, 54.84], [-2.9, 5.95, 53.02], [-6.21, 3.06, 52.65], [-3.74, -3.19, 50.84], [-0.43, -0.32, 50.84], [-2.91, -0.8, 48.84], [-6.22, -3.66, 48.84], [-2.91, 5.89, 46.85], [-6.22, 3.03, 46.85], [-0.43, -0.32, 44.86], [-1.25, 3.98, 44.86], [-2.91, -0.8, 42.87], [-6.22, -3.66, 42.87], [-2.08, 1.59, 40.88], [-2.91, 5.89, 40.88], [-0.44, -0.35, 38.96], [-1.23, 4.02, 38.9], [-6.26, -3.72, 37.12], [-2.93, -0.84, 36.7], [-2.06, 1.76, 34.82], [-2.94, 5.79, 34.92], [-0.39, -0.36, 33.49], [-1.23, 4.07, 56.43], [-3.76, 3.44, 54.9], [-7.03, 0.69, 54.84], [-5.38, -1.22, 53.02], [-2.07, 1.62, 52.65], [-1.25, 3.98, 50.84], [-4.57, 1.11, 50.84], [-7.05, 0.64, 48.84], [-3.74, 3.5, 48.84], [-5.39, -1.27, 46.85], [-2.08, 1.59, 46.85], [-4.57, 1.11, 44.86], [-3.74, -3.19, 44.86], [-7.05, 0.64, 42.87], [-3.74, 3.5, 42.87], [-6.22, 3.03, 40.88], [-5.39, -1.27, 40.88], [-4.57, 1.09, 38.95], [-3.73, -3.15, 38.87], [-3.73, 3.47, 37.13], [-7.07, 0.59, 36.73], [-6.12, 3.21, 34.93], [-5.46, -1.43, 34.98], [-4.66, 1.0, 33.49]], "largest_force_eV_per_A": 0.022}, "notes_on_the_results": {"warnings": ["PbTe's bare levels, and so the dipole, are those of its partly filled plane, and may be far from a real surface's. So may the line-up, where the crystals hardly bond.", "Spin–orbit coupling may close or invert PbTe's gap, so its edges may be out by a few tenths of an eV.", "The joined cell has next to no gap in r²SCAN, so the offsets depend on how the states there are filled.", "The comparison with measurements had no search of the whole zone, and took every spin–orbit shift from r²SCAN, so it doesn't test how the edges of PbTe are found here."]}, "run_times": ["structure search with the learned potential PET-MAD and D3 (132 atoms): 132 s on 16 vCPUs (Intel Xeon).", "r²SCAN+rVV10 potentials and edges of a bulk crystal in our DFT code, 2 runs (2 to 6 atoms): 5 to 8 s each on 16 vCPUs (AMD EPYC, Intel Xeon).", "HSE06 band edges of a bulk crystal in our DFT code, 2 runs (2 to 6 atoms): 7 to 9 s each on 16 vCPUs (AMD EPYC).", "r²SCAN+rVV10 relaxation of a slab in our DFT code, 3 runs (48 to 132 atoms): 82 to 460 s each on 16 vCPUs (AMD EPYC, Intel Xeon).", "r²SCAN+rVV10 single point of a slab in our DFT code, 3 runs (48 to 132 atoms): 79 to 488 s each on 16 vCPUs (AMD EPYC, Intel Xeon).", "HSE06 band edges of MoSe₂, at listed points and over the zone, in our DFT code (6 atoms): 13 s on 16 vCPUs (AMD EPYC).", "HSE06 band edges of PbTe, at listed points and over the zone, in our DFT code (2 atoms): 8 s on 16 vCPUs (AMD EPYC).", "HSE06 band edges of PbTe over the zone, without and with spin–orbit coupling, each started from r²SCAN, in our DFT code (2 atoms): 23 s on 16 vCPUs (Intel Xeon)."]}